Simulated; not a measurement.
{"property": "how strain changes a point defect's energies", "host": "wurtzite AlN", "formula": "AlN", "defect": "O on a site of N paired with Zr on a site of Al", "symbol": "O_N–Zr_Al", "method": "Plane-wave PAW DFT, in a supercell of 300 sites with one k-point at Γ, Gaussian smearing of 0.01 eV and no symmetry, at 0 K and without vibrations, dispersion or spin–orbit coupling. Each charge starts from its own lowest site, structure and spin, which a search of many sites, rebonded shapes and random moves had found in r²SCAN and HSE06, without strain and with an older build. HSE06 relaxed the atoms to 0.005 eV/Å without strain, and to 0.01 at each strain of the series. DD-r²SCAN and r²SCAN each moved the atoms again, without strain. Each method has its own lattice and elastic constants, and its cutoff's middle is 510 eV in HSE06, 570 eV in DD-r²SCAN and 570 eV in r²SCAN. DD-r²SCAN is a dielectric-dependent global hybrid on r²SCAN, whose 23.6% of exact exchange is the inverse of r²SCAN's optical permittivity. G₀W₀ gives only the slope of the host's gap, on r²SCAN's orbitals and lattice and among 6×6×2 k-points, and warned that its gap or screening isn't converged. Each relaxed cell was searched for lower electronic states, with an open shell's net spin held. A strained one starts from the unstrained structure and magnetic order, so another form may come lower under strain. Dipoles come from the stress less the perfect supercell's, averaged over the defect's own symmetry. Charged formation energies have Kumagai and Oba's correction, with r²SCAN's static permittivity and its slope in the strain. Their dipoles take the band edge's own slope, in place of the program's estimated offset.", "known_error": "Against measurements, and as a share of their mean size, HSE06 missed the volumes of 12 dopants in Si, Ge, GaAs and diamond by 20% on average, the pressure shifts of 16 levels in Si, Ge, GaAs and InP by 19%, and the traceless dipoles of 6 defects in Si and diamond by 26%, with every clear sign right. Most of those levels' shifts are largely the band's own. No other host was checked, and so no oxide or nitride.", "definitions": "Strain and stress are positive in tension. The conventional cell's a lies along x and its b in the plane of x and y, and tensors are listed as xx, yy, zz, yz, xz and xy. The elastic dipole is minus the formation energy's slope in the strain, with the atoms' chemical potentials fixed. The relaxation volume is that energy's slope in the pressure, where 1 Å³ is 6.24 meV/GPa. It's the crystal's change of volume at a fixed number of sites. An atom's listed neighbours are only its nearest, and may leave out bonds that are over about a tenth longer. A charged defect's values depend on where its electrons go, and have the Fermi level tied to the valence band's top unless they name the conduction band. Where a strain splits either edge, dipoles and slopes take its mean, while the series takes the highest valence state and the lowest conduction one. Under biaxial strain the crystal is a film on the named plane with a free face, and under uniaxial stress a bar along the named direction with free sides, both by linear elasticity. Slopes are for the printed orientation under each equivalent plane or direction. The series takes at each sign the one that lowers the energy most, as if the defect could turn. Each charge is oriented and turned by itself, so the difference of two charges' printed slopes needn't be a level's. The values hold only for the printed form and its copies under the host's symmetry. Any form on an unlike site or along an unlike bond (basal instead of along c, or the reverse) wasn't strained, though it can lie close in energy and have slopes of the other sign.", "notes": ["At the charge 0: Another spin lay close in the search, so the spin is uncertain.", "By the search it can also take the charge -2 and +2, at which it wasn't strained."], "host_crystal": {"space_group": "P6_3mc", "a_b_c_Å": {"HSE06": [3.105, 3.105, 4.968], "DD-r²SCAN": [3.094, 3.094, 4.951], "r²SCAN": [3.107, 3.107, 4.979]}, "volume_per_atom_Å3": {"HSE06": 10.37, "DD-r²SCAN": 10.26, "r²SCAN": 10.41}, "bulk_modulus_GPa": {"HSE06": 212, "DD-r²SCAN": 220, "r²SCAN": 210}, "elastic_constants_in_HSE06_GPa": {"C11": 406, "C12": 140, "C13": 110, "C33": 381, "C44": 123, "C66": 133}, "band_gap_eV": {"HSE06": 5.62, "DD-r²SCAN": 6.79, "r²SCAN": 4.91}, "gap_under_pressure_meV_per_GPa": {"HSE06": 43.7, "DD-r²SCAN": 43.8, "r²SCAN": 42.1, "G₀W₀": 47.5}, "dipole_to_add_per_unit_charge_for_the_conduction_band_in_HSE06_eV": [12.2, 12.2, 4.4, 0.0, 0.0, 0.0]}, "states": [{"charge": 1, "net_spin_μB": 1, "structure_in_HSE06": {"point_group_within_0.04_Å": "m", "in_words": "One O has 3 Al at 1.88 to 1.92 Å and 1 Zr at 2.20 Å, and lies 0.34 Å from a site of N, which in the perfect crystal has 4 neighbours at a mean 1.89 Å. One Zr has 2 N at 2.04 Å, 1 O at 2.20 Å, 1 N at 2.21 Å and 1 N at 2.69 Å, and lies 0.25 Å from a site of Al, which in the perfect crystal has 4 neighbours at a mean 1.89 Å. The largest moments, in μB, are 0.63 on Zr.", "nearest_atoms_Å": ["Zr 0.00 -1.08 0.22", "O 0.00 1.08 -0.22", "Al 1.61 1.74 0.48", "Al -1.61 1.74 0.48", "Al 0.00 0.83 -2.12", "N 1.75 -2.04 -0.18", "N -1.75 -2.04 -0.18", "N 0.00 -1.05 2.43", "N 0.00 -1.03 -2.47"]}, "Bader_charges_and_volumes_in_HSE06": "O -1.74 e and 13.6 Å³; Zr +1.98 e and 13.0 Å³; the perfect host's Al +2.48 e and 3.7 Å³; the perfect host's N -2.48 e and 17.0 Å³", "elastic_dipole_eV": {"HSE06": [9.9, 11.5, 10.5, -0.8, 0.0, 0.0], "DD-r²SCAN": [10.5, 12.3, 10.9, -1.0, 0.0, 0.0], "r²SCAN": [10.0, 11.8, 11.0, -0.8, 0.0, 0.0]}, "relaxation_volume_Å3": {"HSE06": 8.0, "DD-r²SCAN": 8.2, "r²SCAN": 8.4}, "relaxation_volume_with_the_Fermi_level_at_the_conduction_band_Å3": {"HSE06": 15.0, "DD-r²SCAN": 15.2, "r²SCAN": 15.1}, "slopes_of_the_formation_energy": {"meV_per_%_of_biaxial_strain": {"(0 0 1)": {"HSE06": -153, "DD-r²SCAN": -167, "r²SCAN": -158}}, "meV_per_%_of_strain_under_uniaxial_stress": {"[1 0 0]": {"HSE06": -44, "DD-r²SCAN": -48, "r²SCAN": -45}, "[1 1 0], [0 1 0]": {"HSE06": -60, "DD-r²SCAN": -65, "r²SCAN": -62}}}}, {"charge": 0, "net_spin_μB": 2, "structure_in_HSE06": {"point_group_within_0.04_Å": "m", "in_words": "One O has 3 Al at 1.82 to 1.97 Å and 1 Zr at 2.20 Å, and lies 0.47 Å from a site of N, which in the perfect crystal has 4 neighbours at a mean 1.89 Å. One Zr has 2 N at 2.10 Å, 1 O at 2.20 Å, 1 N at 2.28 Å, 1 N at 2.69 Å and 3 Al at 2.76 to 2.89 Å, and lies 0.35 Å from a site of Al, which in the perfect crystal has 4 neighbours at a mean 1.89 Å. The largest moments, in μB, are 1.04 on Zr and 0.16 on Al.", "nearest_atoms_Å": ["Zr 0.00 -1.10 0.12", "O 0.00 1.10 -0.12", "Al 1.62 1.65 0.50", "Al -1.62 1.65 0.50", "Al 0.00 0.64 -2.04", "N 1.76 -2.20 -0.20", "N -1.76 -2.20 -0.20", "N 0.00 -1.13 2.40", "N 0.00 -1.21 -2.56", "Al 1.62 -2.10 -2.06", "Al -1.62 -2.10 -2.06"]}, "Bader_charges_and_volumes_in_HSE06": "O -1.78 e and 13.2 Å³; Zr +1.58 e and 14.7 Å³", "elastic_dipole_eV": {"HSE06": [12.0, 17.8, 6.6, 2.0, 0.0, 0.0], "DD-r²SCAN": [12.7, 19.0, 7.0, 2.5, 0.0, 0.0], "r²SCAN": [11.9, 18.2, 7.5, 2.9, 0.0, 0.0]}, "relaxation_volume_Å3": {"HSE06": 8.9, "DD-r²SCAN": 9.1, "r²SCAN": 9.3}, "slopes_of_the_formation_energy": {"meV_per_%_of_biaxial_strain": {"(0 0 1)": {"HSE06": -260, "DD-r²SCAN": -277, "r²SCAN": -259}}, "meV_per_%_of_strain_under_uniaxial_stress": {"[1 0 0]": {"HSE06": -54, "DD-r²SCAN": -58, "r²SCAN": -52}, "[1 1 0], [0 1 0]": {"HSE06": -111, "DD-r²SCAN": -119, "r²SCAN": -113}}}}, {"charge": -1, "net_spin_μB": 1, "structure_in_HSE06": {"point_group_within_0.04_Å": "m", "in_words": "One Zr has 1 O at 2.10 Å, 2 N at 2.11 Å, 1 N at 2.29 Å, 1 Al at 2.69 Å and 2 Al at 2.94 Å, and lies 0.39 Å from a site of Al, which in the perfect crystal has 4 neighbours at a mean 1.89 Å. One O lies between the sites, with 2 Al at 1.78 Å, 1 Al at 1.95 Å and 1 Zr at 2.10 Å. A site of N, which in the perfect crystal has 4 neighbours at a mean 1.89 Å, is empty, with 1 Zr at 1.63 Å and 3 Al at 1.94 to 2.03 Å from its middle. The largest moments, in μB, are 0.49 on Zr.", "nearest_atoms_Å": ["Zr 1.03 -0.60 -0.17", "O -0.67 0.38 0.59", "Al -2.03 -0.72 0.29", "Al -0.39 2.12 0.29", "Al -0.33 0.19 -2.36", "Al -0.43 0.25 2.53", "N 1.19 -2.68 -0.50", "N 2.92 0.30 -0.50", "N 1.18 -0.68 2.12", "Al 1.19 -2.54 -2.37", "Al 2.79 0.24 -2.37"]}, "Bader_charges_and_volumes_in_HSE06": "Zr +1.67 e and 14.0 Å³; O -1.76 e and 12.0 Å³", "elastic_dipole_eV": {"HSE06": [21.3, 21.7, 11.6, 2.4, -4.1, 0.3], "DD-r²SCAN": [22.3, 22.7, 12.2, 2.6, -4.5, 0.3], "r²SCAN": [21.3, 21.8, 11.5, 2.5, -4.3, 0.4]}, "relaxation_volume_Å3": {"HSE06": 13.4, "DD-r²SCAN": 13.5, "r²SCAN": 13.6}, "relaxation_volume_with_the_Fermi_level_at_the_conduction_band_Å3": {"HSE06": 6.4, "DD-r²SCAN": 6.5, "r²SCAN": 6.8}, "slopes_of_the_formation_energy": {"meV_per_%_of_biaxial_strain": {"(0 0 1)": {"HSE06": -363, "DD-r²SCAN": -381, "r²SCAN": -367}}, "meV_per_%_of_strain_under_uniaxial_stress": {"[1 0 0], [0 1 0]": {"HSE06": -127, "DD-r²SCAN": -133, "r²SCAN": -128}, "[1 1 0]": {"HSE06": -134, "DD-r²SCAN": -140, "r²SCAN": -137}}}}], "levels": [{"transition": "(+1/0)", "above_the_valence_band_eV": {"HSE06": 4.43, "DD-r²SCAN": 4.94, "r²SCAN": 3.78}, "growth_of_its_distance_from_the_valence_band_meV_per_GPa": {"HSE06": 5, "DD-r²SCAN": 6, "r²SCAN": 6}, "growth_of_its_distance_from_the_conduction_band_meV_per_GPa": {"HSE06": 38, "DD-r²SCAN": 38, "r²SCAN": 36}}, {"transition": "(0/-1)", "above_the_valence_band_eV": {"HSE06": 4.69, "DD-r²SCAN": 5.38, "r²SCAN": 4.18}, "growth_of_its_distance_from_the_valence_band_meV_per_GPa": {"HSE06": 28, "DD-r²SCAN": 28, "r²SCAN": 27}, "growth_of_its_distance_from_the_conduction_band_meV_per_GPa": {"HSE06": 15, "DD-r²SCAN": 16, "r²SCAN": 15}}], "agreement_of_the_methods": "Each of the defect's volumes and slopes has 3 methods. Of the 18 that aren't close to zero, they agree on every sign, and their range is a median 5% of the largest size. They agree on the order of the charges' volumes.", "series_in_HSE06": {"hydrostatic_pressure": {"volume_change_%": [-1.5, 0.0, 1.5], "pressure_GPa": [3.27, 0.0, -3.08], "band_gap_eV": [5.761, 5.623, 5.485], "charge_+1": {"change_in_formation_energy_meV": [162, 0, -157], "the_same_at_the_conduction_band_meV": [300, 0, -295], "mean_distance_from_O_to_its_3_nearest_Al_Å": [1.883, 1.894, 1.905], "mean_distance_from_Zr_to_its_3_nearest_N_Å": [2.087, 2.095, 2.103]}, "charge_0": {"change_in_formation_energy_meV": [178, 0, -174], "mean_distance_from_O_to_its_3_nearest_Al_Å": [1.863, 1.873, 1.883], "mean_distance_from_Zr_to_its_3_nearest_N_Å": [2.154, 2.164, 2.174]}, "charge_-1": {"change_in_formation_energy_meV": [267, 0, -264], "mean_distance_from_Zr_to_its_1_nearest_O_Å": [2.099, 2.105, 2.111], "mean_distance_from_O_to_its_3_nearest_Al_Å": [1.829, 1.837, 1.846]}, "(+1/0)_above_the_valence_band_eV": [4.445, 4.428, 4.411], "(0/-1)_above_the_valence_band_eV": [4.779, 4.69, 4.6]}, "biaxial_strain_on_(0 0 1)": {"strain_%": [-2.0, -1.0, 0.0, 1.0, 2.0], "stress_GPa": [-10.51, -5.05, 0.0, 4.65, 8.92], "volume_change_per_unit_strain": 1.42, "band_gap_eV": [6.014, 5.84, 5.623, 5.405, 5.189], "rise_of_the_valence_top_beyond_its_mean_slope_meV": [28, -2, 0, -4, -15], "charge_+1": {"change_in_formation_energy_meV": [337, 152, 0, -156, -314], "the_same_at_the_conduction_band_meV": [728, 369, 0, -373, -748], "mean_distance_from_O_to_its_3_nearest_Al_Å": [1.877, 1.885, 1.894, 1.903, 1.912], "mean_distance_from_Zr_to_its_3_nearest_N_Å": [2.075, 2.085, 2.095, 2.104, 2.114]}, "charge_0": {"change_in_formation_energy_meV": [525, 261, 0, -258, -510], "mean_distance_from_O_to_its_3_nearest_Al_Å": [1.863, 1.867, 1.873, 1.878, 1.883], "mean_distance_from_Zr_to_its_3_nearest_N_Å": [2.145, 2.155, 2.164, 2.173, 2.181]}, "charge_-1": {"change_in_formation_energy_meV": [689, 363, 0, -360, -714], "mean_distance_from_Zr_to_its_1_nearest_O_Å": [2.072, 2.089, 2.105, 2.123, 2.141], "mean_distance_from_O_to_its_3_nearest_Al_Å": [1.834, 1.834, 1.837, 1.842, 1.846]}, "(+1/0)_above_the_valence_band_eV": [4.617, 4.538, 4.428, 4.326, 4.232], "(0/-1)_above_the_valence_band_eV": [4.854, 4.792, 4.69, 4.587, 4.486]}, "uniaxial_stress_along_[1 0 0]_unless_another_is_named": {"strain_%": [-1.0, 0.0, 1.0], "stress_GPa": [-3.53, 0.0, 3.35], "volume_change_per_unit_strain": 0.51, "band_gap_eV": [5.698, 5.623, 5.544], "charge_+1": {"direction": ["[1 0 0]", null, "[1 1 0]"], "change_in_formation_energy_meV": [40, 0, -64], "the_same_at_the_conduction_band_meV": [116, 0, -143], "mean_distance_from_O_to_its_3_nearest_Al_Å": [1.886, 1.894, 1.895], "mean_distance_from_Zr_to_its_3_nearest_N_Å": [2.091, 2.095, 2.098]}, "charge_0": {"direction": ["[1 0 0]", null, "[1 1 0]"], "change_in_formation_energy_meV": [50, 0, -112], "mean_distance_from_O_to_its_3_nearest_Al_Å": [1.868, 1.873, 1.873], "mean_distance_from_Zr_to_its_3_nearest_N_Å": [2.161, 2.164, 2.167]}, "charge_-1": {"direction": ["[1 0 0]", null, "[1 1 0]"], "change_in_formation_energy_meV": [123, 0, -138], "mean_distance_from_Zr_to_its_1_nearest_O_Å": [2.1, 2.105, 2.113], "mean_distance_from_O_to_its_3_nearest_Al_Å": [1.836, 1.837, 1.839]}, "(+1/0)_above_the_valence_band_eV": [4.438, 4.428, 4.38], "(0/-1)_above_the_valence_band_eV": [4.762, 4.69, 4.664]}}, "run_times": ["HSE06 relaxation and search for lower states of the perfect supercell, in the DFT code (300 atoms): 30 s on one H100.", "HSE06 relaxation and search for lower states, in the DFT code, 3 runs (300 atoms): 36 to 48 s each on one H100.", "HSE06 relaxations and searches for lower states under strain of the perfect supercell, in the DFT code, 4 runs (300 atoms): 50 to 97 s each on one H200.", "HSE06 relaxations and searches for lower states under strain, in the DFT code, 3 runs (300 atoms): 214 to 350 s each on one H100.", "DD-r²SCAN relaxation and search for lower states of the perfect supercell, in the DFT code (300 atoms): 43 s on one H200.", "DD-r²SCAN relaxation and search for lower states, in the DFT code, 3 runs (300 atoms): 53 to 67 s each on one H100.", "r²SCAN relaxation and search for lower states of the perfect supercell, in the DFT code (300 atoms): 66 s on 16 vCPUs (AMD EPYC).", "r²SCAN relaxation and search for lower states, in the DFT code, 3 runs (300 atoms): 277 to 302 s each on 16 vCPUs (AMD EPYC 9755)."]}